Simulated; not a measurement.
{"formula": "Fr2KPbF6", "space_group": "Fm-3m", "property": "band gap", "method": {"name": "HSE06, without phonons or spin–orbit coupling, but for the values that name the coupling", "program": "dft", "known_error": "We have no test on such magnets, and in our tests on 44 magnetic insulators of 3d metals HSE06 missed the measured gap by 0.7 eV on average."}, "notes": ["Whether the gap is direct is judged in the zone of the magnetic cell, which is twice as large as the crystal's primitive cell and folds its bands.", "That is with the moments along c, and is only an estimate, since a magnet's band edges may be other states in the two methods.", "The remaining notes are on the crystal's structure and ground state.", "Nearly all the compounds of Fr from which the hull is built are copies of like elements' compounds, so a missing competing phase is likelier than usual.", "r²SCAN can choose the wrong magnetic order, or give one to a crystal that really has none."], "caution": "The crystal's structure or ground state is in some doubt; see the notes after the results.", "structure": {"cell": {"a": 9.593}, "sites": [["Fr", "8c", 0.25, 0.25, 0.25], ["K", "4a", 0, 0, 0], ["Pb", "4b", 0.5, 0.5, 0.5], ["F", "24e", 0.2665, 0, 0]], "relaxed_in": "r²SCAN", "starting_structure": "a guess, made by putting other elements into another crystal's structure, with its cell estimated from like compounds, by learned potentials and a fit to DFT's volumes"}, "values": {"band_gap_eV": 1.4, "gap_type": "indirect", "least_direct_gap_eV": 1.54, "band_gap_with_spin_orbit_eV": 1.4, "sizes_of_the_largest_moments_within_atomic_spheres_μB": {"Pb": 0.19, "F": 0.1}}, "ground_state": {"method": "r²SCAN", "program": "dft", "energy_above_hull_meV_per_atom": 16, "band_gap_eV": 0.53, "band_gap_with_spin_orbit_eV": 0.53, "magnetic_order": "antiferromagnetic", "kind_of_order_is_decided_in_this_method": false}, "notes_on_the_results": {"notes": ["Spin–orbit coupling doesn't change the gap in r²SCAN on this structure, and so is taken not to change HSE06's.", "The coupling changes the ground state's gap by at most a third, and on average narrows its direct gaps by under a third of the least one, so the bands are taken not to be inverted by it.", "The remaining notes are on the crystal's structure and ground state.", "The magnetic order is undecided, since the lowest states are too close to rank with confidence.", "The gap depends on the order: in r²SCAN and on the same k-points, another state, with a net moment of 1.0 μB per formula unit, has a gap that is 0.30 eV narrower.", "By the formula's charges, its Pb has a partly filled s shell, so in the real crystal those ions may split into two valences, and have no moments. In our tests the lowest forms of BaBiO₃, SrBiO₃ and BiO₂ had two Bi sites and no moments."]}, "run_times": {"this_property": ["HSE06 single point with band energies (20 atoms, 16 k-points, bands at 4 k-points, spin-polarised): 36 s on 32 vCPUs (Intel Xeon)."]}}